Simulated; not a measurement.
{"material": "Pbcn MgTe₂O₅(110) on I-42d CdSiAs₂(101)", "family": "junctions of semiconductors and insulators", "design": {"substrate": "CdSiAs2", "film": "MgTe2O5", "fit": 1}, "method": "One abrupt interface between two stoichiometric slabs in vacuum, at 0 K, with the film strained to the substrate. Indices are on the axes of each space group's standard setting. Each crystal was relaxed beforehand in r²SCAN+rVV10 in VASP. The learned potential PET-MAD ranked its faces and endings, and with D3 chose the arrangement, and but for magnetic metals and some other magnets set the film's thinning and inner displacements and each slab's far face, which DFT holds as they are. r²SCAN+rVV10 in our DFT code (PAW, 480 eV, dipole correction) relaxed up to 6 Å on each side of the interface, and the same atoms of each slab alone, for up to three pairs of endings. The values are those of the pair with the highest work of separation less the cost of its two cuts, which is the potential's less what the bare slabs gain in DFT. Band edges are those of the unstrained bulk crystals in HSE06, plus any spin–orbit shift from r²SCAN in VASP, lined up by the atoms' potentials in each slab's middle, and followed to the interface along any field there.", "check_against_measurements": {"summary": "The valence offsets were compared with published measurements on 103 pairs, whatever face was measured, and the conduction offsets on 40, many of them derived from measured gaps. They were 0.91 and 0.93 eV off (root mean square). Half of the valence offsets were within 0.38 eV, but 19 missed by over 1 eV, and the worst by 3.9 eV. Sorted afterwards, those with a face that is said to be made neutral by a partly filled plane, or with a warning of a field, did no better than predicting no change, and those with a gap of over 6 eV were about 1.2 eV off. The work and the dipole are unchecked. About a fifth of the library was added after this comparison: most of its magnets, ordered alloys and semimetals, every crystal of over 24 atoms, and those with Pr, Nd or a noble gas.", "properties": {"valence offset": {"bar": "missed, with a mean error in a change of 0.92 eV, against a bar of 0.35 and 1.76 for predicting no change", "least_change_taken_as_resolved": "0.95 eV"}, "conduction offset": {"bar": "missed, with a mean error in a change of 0.70 eV, against a bar of 0.35 and 1.42 for predicting no change", "least_change_taken_as_resolved": "0.95 eV"}}}, "known_limit": "Our DFT code often warns that a k-mesh, which is shifted off Γ, lacks the crystal's symmetry. For 107 bulk crystals with that warning, the HSE06 gaps were within 0.1 eV of VASP's. Its effect on the slabs is untested.", "warnings": ["Only those faces of MgTe₂O₅ that have small cells were tried, so it may have one of lower energy.", "Nothing tests how far the two crystals would react in time, or whether this interface could be grown. Other faces, endings or oxygen contents can give very different values."], "caution": "Some of these results are doubtful; see the notes after them.", "substrate": {"formula": "CdSiAs2", "space_group": "I-42d", "lattice_lengths_A": [5.9, 5.9, 10.918], "face": "(101)", "cells_in_the_ending": 2, "outer_planes_before_relaxing": "Cd, As at 0.6 Å, Cd at 1.3 Å, As₂ at 2.2 Å", "on_the_relaxed_bare_face": "each element's outermost atom lies at a depth of 0.0 Å for As, 0.5 Å for Cd and 2.1 Å for Si", "hse06_gap_eV": 1.45, "r2scan_rvv10_gap_without_spin_orbit_coupling_eV": 1.13, "spin_orbit_coupling_included": true, "bare_ionisation_energy_eV": 5.1, "bare_electron_affinity_eV": 3.65}, "film": {"formula": "MgTe2O5", "space_group": "Pbcn", "lattice_lengths_A": [7.217, 10.587, 5.939], "face": "(110)", "cells_in_the_ending": 1, "outer_planes_before_relaxing": "Mg₂O₂, O₂ at 0.4 Å, Te₂O₂ at 1.2 Å, O₄ at 2.4 Å (the cut goes through a plane of Mg₂O₄, and leaves it partly filled, with Mg₂O₂)", "on_the_relaxed_bare_face": "each element's outermost atom lies at a depth of 0.0 Å for O, 0.6 Å for Mg and 0.9 Å for Te", "note": "The lattice lengths are the unstrained crystal's, and the bare levels the strained film's.", "hse06_gap_eV": 3.27, "r2scan_rvv10_gap_without_spin_orbit_coupling_eV": 2.68, "spin_orbit_coupling_included": true, "bare_ionisation_energy_eV": 6.52, "bare_electron_affinity_eV": 3.25}, "fit": "1 cell of MgTe₂O₅(110) on 2 of CdSiAs₂(101), with [001] along [010], in 73.2 Å² and 208 atoms; the film is strained by −0.7% and −3.1% in the plane and +1.3% along its normal", "values": {"valence_offset_eV": -1.56, "conduction_offset_eV": 0.26, "work_of_separation_J_per_m2": 0.39, "shortest_distance_across_A": 2.31, "interface_dipole_eV": -0.15, "alignment": "straddling (type I), with the lower conduction edge in CdSiAs₂ and the higher valence edge in CdSiAs₂"}, "standard_errors": {}, "definitions": {"valence_offset_eV": "The film's valence edge less the substrate's.", "conduction_offset_eV": "The film's conduction edge less the substrate's.", "work_of_separation_J_per_m2": "The energy to part the interface into two relaxed slabs, with the film still strained.", "shortest_distance_across_A": "The shortest distance between an atom of the substrate and one of the film.", "interface_dipole_eV": "How far joining raises the film's levels against the substrate's, from where a common vacuum level puts them."}, "search": ["the learned potential PET-MAD, with D3's dispersion, relaxed 32 placings, and has a work of separation of 0.42 J/m² for this one", "CdSiAs₂(101) is made neutral by a partly filled outer plane, and ends, before relaxing and in 2 cells of its face, in Cd, As at 0.6 Å, Cd at 1.3 Å, As₂ at 2.2 Å", "MgTe₂O₅ ends, before relaxing and in one cell of its face, in Mg₂O₂, O₂ at 0.4 Å, Te₂O₂ at 1.2 Å, O₄ at 2.4 Å (the cut goes through a plane of Mg₂O₄, and leaves it partly filled, with Mg₂O₂)"], "other_endings": [], "bonding": "shortest distance across 2.31 Å (O–Cd, the film's atom first); contacts within 1.17 times their covalent radii and 0.7 Å of both atoms' shortest: O–Cd 2.7 per nm² at 2.31–2.45 Å", "structure": {"cell_A": [[5.9, 0.0, 0.0], [0.0, 12.41, 0.0], [0.0, 0.0, 64.8]], "symbols": "Cd As Cd As As Si Si As As Si Si As As Cd Cd As As Cd Cd As As Si Si As As Si Si As As Cd Cd As As Cd Cd As As Si Si As As Si Si As As Cd Cd As As Cd Cd As As Si Si As As Si Si As As Cd Cd As As Cd Cd As As Si Si As As Si Si As As Cd As Cd O O Mg Mg O O Te Te O O O O O O Te Te Te Te O O O O O O Te Te O O Mg Mg O O O O Mg Mg O O Te Te O O O O O O Te Te Te Te O O O O O O Te Te O O Mg Mg O O O O Mg Mg O O Te Te O O O O O O Te Te Te Te O O O O O O Te Te O O Mg Mg O O O O Mg Mg O O Te Te O O O O O O Te Te Te Te O O O O O O Te Te O O Mg Mg O O", "substrate_atoms": 80, "positions_from_the_learned_potential_A": [[2.83, 5.12, 6.99], [0.9, 6.64, 6.52], [2.5, 8.33, 7.79], [1.25, 10.63, 8.08], [4.67, 3.94, 8.24], [2.62, 12.16, 9.16], [0.03, 5.95, 8.59], [4.63, 7.86, 9.28], [1.67, 1.82, 9.0], [5.86, 9.78, 9.88], [3.01, 3.57, 9.92], [4.48, 11.65, 10.4], [1.49, 5.36, 10.38], [0.1, 1.31, 11.13], [2.93, 7.39, 11.24], [1.22, 9.31, 11.84], [4.2, 3.09, 11.89], [2.95, 11.2, 12.51], [0.0, 4.99, 12.51], [1.48, 0.8, 13.37], [4.42, 7.01, 13.37], [2.95, 2.59, 13.8], [0.0, 8.8, 13.8], [4.66, 10.7, 14.45], [1.71, 4.5, 14.45], [0.0, 0.19, 15.1], [2.95, 6.4, 15.1], [4.42, 1.98, 15.54], [1.48, 8.19, 15.54], [0.0, 4.0, 16.4], [2.95, 10.2, 16.4], [1.24, 12.1, 17.05], [4.19, 5.9, 17.05], [2.95, 1.59, 17.7], [0.0, 7.8, 17.7], [1.48, 3.61, 18.56], [4.42, 9.81, 18.56], [2.95, 5.4, 19.0], [0.0, 11.6, 19.0], [4.66, 1.09, 19.64], [1.71, 7.3, 19.64], [0.0, 3.0, 20.29], [2.95, 9.2, 20.29], [4.42, 4.79, 20.73], [1.48, 10.99, 20.73], [0.0, 6.8, 21.59], [2.95, 0.6, 21.59], [1.24, 2.5, 22.24], [4.19, 8.7, 22.24], [2.95, 4.4, 22.89], [0.0, 10.6, 22.89], [1.48, 6.41, 23.75], [4.42, 0.21, 23.75], [2.95, 8.2, 24.19], [0.0, 2.0, 24.19], [4.66, 3.9, 24.83], [1.71, 10.1, 24.83], [0.0, 5.8, 25.48], [2.95, 12.01, 25.48], [4.42, 7.59, 25.92], [1.48, 1.38, 25.92], [0.0, 9.61, 26.78], [2.95, 3.4, 26.78], [1.25, 5.32, 27.39], [4.16, 11.49, 27.46], [3.05, 7.08, 28.19], [0.01, 0.96, 28.08], [1.54, 9.16, 28.88], [4.46, 3.0, 28.85], [2.91, 11.03, 29.45], [0.05, 4.79, 29.33], [4.64, 6.56, 30.29], [1.65, 0.51, 30.07], [5.59, 8.63, 30.13], [2.99, 2.44, 30.63], [4.21, 10.14, 31.23], [1.74, 4.46, 30.93], [5.56, 12.35, 31.79], [3.89, 1.82, 32.69], [0.01, 3.34, 32.41], [4.38, 1.05, 58.28], [4.14, 7.25, 58.28], [4.23, 9.08, 57.69], [4.3, 2.88, 57.69], [3.51, 4.5, 58.28], [5.01, 10.7, 58.28], [5.51, 12.25, 57.43], [3.02, 6.04, 57.42], [2.48, 9.51, 56.9], [0.15, 3.29, 56.9], [4.92, 8.71, 55.84], [3.61, 2.5, 55.85], [4.04, 5.91, 55.74], [4.49, 12.13, 55.74], [5.74, 7.08, 55.39], [2.79, 0.88, 55.39], [5.84, 3.41, 55.07], [2.69, 9.62, 55.07], [1.37, 4.74, 54.86], [1.24, 10.94, 54.87], [0.94, 1.88, 54.6], [1.69, 8.08, 54.6], [3.13, 0.94, 53.55], [5.4, 7.15, 53.55], [5.71, 10.66, 53.5], [2.82, 4.46, 53.51], [2.49, 6.07, 52.66], [0.14, 12.28, 52.66], [1.32, 1.46, 52.57], [1.31, 7.67, 52.57], [0.92, 9.65, 52.36], [1.72, 3.44, 52.36], [4.67, 4.81, 52.06], [3.87, 11.02, 52.06], [4.26, 0.59, 51.85], [4.27, 6.79, 51.85], [3.05, 8.35, 51.68], [5.48, 2.14, 51.68], [5.77, 3.82, 50.93], [2.76, 10.02, 50.93], [2.48, 1.05, 50.9], [0.15, 7.26, 50.9], [4.71, 0.17, 49.77], [3.82, 6.38, 49.77], [4.17, 9.7, 49.54], [4.36, 3.5, 49.54], [5.66, 11.03, 49.31], [2.87, 4.82, 49.31], [5.81, 7.37, 49.07], [2.71, 1.16, 49.07], [1.4, 8.7, 48.83], [1.22, 2.49, 48.84], [0.87, 5.82, 48.61], [1.77, 12.01, 48.61], [3.1, 4.94, 47.48], [5.43, 11.14, 47.48], [5.71, 2.17, 47.45], [2.82, 8.38, 47.45], [2.53, 10.05, 46.7], [0.1, 3.85, 46.7], [1.32, 5.4, 46.53], [1.31, 11.61, 46.53], [0.92, 1.18, 46.32], [1.72, 7.38, 46.32], [4.67, 8.75, 46.02], [3.87, 2.54, 46.02], [4.26, 4.53, 45.81], [4.27, 10.73, 45.81], [3.05, 12.29, 45.64], [5.48, 6.08, 45.64], [5.77, 7.76, 44.89], [2.76, 1.55, 44.89], [2.48, 4.99, 44.86], [0.15, 11.19, 44.86], [4.71, 4.11, 43.73], [3.82, 10.32, 43.73], [4.17, 1.23, 43.5], [4.36, 7.44, 43.5], [5.66, 2.56, 43.27], [2.87, 8.76, 43.27], [5.81, 11.3, 43.03], [2.71, 5.1, 43.03], [1.4, 0.23, 42.79], [1.22, 6.43, 42.8], [0.87, 9.75, 42.57], [1.77, 3.54, 42.57], [3.1, 8.87, 41.44], [5.43, 2.67, 41.44], [5.71, 6.11, 41.41], [2.82, 12.32, 41.41], [2.53, 1.58, 40.66], [0.1, 7.78, 40.66], [1.32, 9.34, 40.49], [1.31, 3.14, 40.49], [0.92, 5.12, 40.28], [1.72, 11.32, 40.28], [4.67, 0.28, 39.98], [3.87, 6.48, 39.98], [4.24, 8.48, 39.8], [4.29, 2.28, 39.81], [3.08, 3.86, 39.65], [5.45, 10.05, 39.67], [5.79, 11.68, 38.86], [2.73, 5.49, 38.85], [2.43, 9.03, 38.75], [0.18, 2.77, 38.8], [4.59, 8.06, 37.72], [3.9, 1.85, 37.77], [4.17, 5.2, 37.44], [4.35, 11.39, 37.5], [5.61, 6.52, 37.25], [2.9, 0.29, 37.34], [5.72, 2.81, 36.97], [2.84, 9.07, 36.93], [1.5, 4.1, 36.7], [1.14, 10.34, 36.44], [0.68, 1.2, 36.52], [1.95, 7.5, 36.43], [3.13, 0.41, 35.51], [5.4, 6.64, 35.42], [0.07, 10.21, 34.83], [2.54, 3.96, 35.05], [2.05, 5.47, 34.13], [0.64, 11.74, 33.88], [1.45, 0.9, 34.69], [1.23, 7.13, 34.62], [1.07, 8.93, 33.93], [1.21, 2.82, 34.3]], "relaxed_positions_A": [[2.83, 5.12, 6.99], [0.9, 6.64, 6.52], [2.5, 8.33, 7.79], [1.25, 10.63, 8.08], [4.67, 3.94, 8.24], [2.62, 12.16, 9.16], [0.03, 5.95, 8.59], [4.63, 7.86, 9.28], [1.67, 1.82, 9.0], [5.86, 9.78, 9.88], [3.01, 3.57, 9.92], [4.48, 11.65, 10.4], [1.49, 5.36, 10.38], [0.1, 1.31, 11.13], [2.93, 7.39, 11.24], [1.22, 9.31, 11.84], [4.2, 3.09, 11.89], [2.95, 11.2, 12.51], [0.0, 4.99, 12.51], [1.48, 0.8, 13.37], [4.42, 7.01, 13.37], [2.95, 2.59, 13.8], [0.0, 8.8, 13.8], [4.66, 10.7, 14.45], [1.71, 4.5, 14.45], [0.0, 0.19, 15.1], [2.95, 6.4, 15.1], [4.42, 1.98, 15.54], [1.48, 8.19, 15.54], [0.0, 4.0, 16.4], [2.95, 10.2, 16.4], [1.24, 12.1, 17.05], [4.19, 5.9, 17.05], [2.95, 1.59, 17.7], [0.0, 7.8, 17.7], [1.48, 3.61, 18.56], [4.42, 9.81, 18.56], [2.95, 5.4, 19.0], [0.0, 11.6, 19.0], [4.66, 1.09, 19.64], [1.71, 7.3, 19.64], [0.0, 3.0, 20.29], [2.95, 9.2, 20.29], [4.42, 4.79, 20.73], [1.48, 10.99, 20.73], [0.0, 6.8, 21.59], [2.95, 0.6, 21.59], [1.24, 2.5, 22.24], [4.19, 8.7, 22.24], [2.95, 4.4, 22.89], [0.0, 10.6, 22.89], [1.48, 6.41, 23.75], [4.42, 0.21, 23.75], [2.95, 8.2, 24.19], [0.0, 2.0, 24.19], [4.66, 3.9, 24.83], [1.71, 10.1, 24.83], [0.0, 5.8, 25.48], [2.95, 12.01, 25.48], [4.42, 7.59, 25.92], [1.48, 1.38, 25.92], [0.0, 9.61, 26.78], [2.95, 3.4, 26.78], [1.25, 5.33, 27.39], [4.17, 11.5, 27.46], [3.05, 7.1, 28.17], [0.02, 0.98, 28.08], [1.55, 9.19, 28.91], [4.47, 3.01, 28.87], [2.91, 11.07, 29.43], [0.04, 4.82, 29.33], [4.63, 6.59, 30.29], [1.66, 0.55, 30.09], [5.59, 8.67, 30.12], [2.98, 2.49, 30.63], [4.2, 10.18, 31.22], [1.73, 4.51, 30.95], [5.56, 12.38, 31.76], [3.9, 1.87, 32.7], [0.01, 3.41, 32.45], [4.4, 1.03, 58.23], [4.16, 7.24, 58.23], [4.24, 9.07, 57.64], [4.32, 2.87, 57.64], [3.53, 4.48, 58.23], [5.03, 10.69, 58.23], [5.53, 12.24, 57.38], [3.03, 6.03, 57.37], [2.5, 9.49, 56.85], [0.17, 3.28, 56.85], [4.93, 8.69, 55.79], [3.62, 2.49, 55.8], [4.06, 5.9, 55.69], [4.51, 12.11, 55.69], [5.76, 7.07, 55.34], [2.81, 0.87, 55.34], [5.85, 3.39, 55.02], [2.71, 9.6, 55.02], [1.39, 4.73, 54.81], [1.26, 10.93, 54.82], [0.96, 1.86, 54.55], [1.71, 8.07, 54.55], [3.15, 0.93, 53.51], [5.41, 7.14, 53.5], [5.72, 10.65, 53.45], [2.83, 4.45, 53.46], [2.51, 6.06, 52.61], [0.15, 12.27, 52.62], [1.34, 1.45, 52.52], [1.33, 7.66, 52.52], [0.93, 9.64, 52.31], [1.73, 3.43, 52.31], [4.68, 4.8, 52.01], [3.89, 11.0, 52.01], [4.28, 0.57, 51.8], [4.28, 6.78, 51.8], [3.06, 8.34, 51.63], [5.5, 2.13, 51.63], [5.79, 3.8, 50.88], [2.77, 10.01, 50.88], [2.5, 1.04, 50.85], [0.17, 7.24, 50.85], [4.73, 0.16, 49.72], [3.84, 6.36, 49.72], [4.19, 9.69, 49.49], [4.38, 3.48, 49.49], [5.68, 11.01, 49.26], [2.88, 4.81, 49.26], [5.83, 7.35, 49.02], [2.73, 1.15, 49.02], [1.42, 8.68, 48.78], [1.24, 2.48, 48.79], [0.88, 5.8, 48.56], [1.78, 12.0, 48.56], [3.12, 4.92, 47.43], [5.44, 11.13, 47.43], [5.72, 2.16, 47.4], [2.84, 8.37, 47.41], [2.55, 10.04, 46.65], [0.11, 3.83, 46.65], [1.34, 5.39, 46.48], [1.33, 11.59, 46.48], [0.93, 1.16, 46.27], [1.73, 7.37, 46.27], [4.68, 8.74, 45.97], [3.89, 2.53, 45.97], [4.28, 4.51, 45.76], [4.28, 10.72, 45.76], [3.06, 12.27, 45.59], [5.5, 6.07, 45.59], [5.79, 7.74, 44.84], [2.77, 1.54, 44.84], [2.5, 4.97, 44.81], [0.17, 11.18, 44.81], [4.73, 4.1, 43.68], [3.84, 10.3, 43.68], [4.19, 1.22, 43.45], [4.38, 7.42, 43.45], [5.68, 2.54, 43.22], [2.88, 8.74, 43.22], [5.83, 11.29, 42.98], [2.73, 5.09, 42.98], [1.42, 0.21, 42.74], [1.24, 6.41, 42.75], [0.88, 9.74, 42.52], [1.78, 3.53, 42.52], [3.12, 8.86, 41.39], [5.44, 2.66, 41.39], [5.72, 6.1, 41.36], [2.84, 12.3, 41.37], [2.55, 1.56, 40.61], [0.11, 7.77, 40.61], [1.34, 9.32, 40.44], [1.33, 3.12, 40.44], [0.93, 5.1, 40.23], [1.73, 11.31, 40.23], [4.68, 0.27, 39.93], [3.89, 6.47, 39.93], [4.25, 8.47, 39.73], [4.31, 2.26, 39.73], [3.1, 3.85, 39.62], [5.45, 10.04, 39.64], [5.78, 11.65, 38.8], [2.77, 5.46, 38.79], [2.43, 8.99, 38.7], [0.2, 2.74, 38.75], [4.61, 8.04, 37.65], [3.91, 1.82, 37.69], [4.21, 5.18, 37.42], [4.34, 11.35, 37.48], [5.63, 6.51, 37.2], [2.91, 0.28, 37.29], [5.8, 2.8, 36.91], [2.81, 9.06, 36.87], [1.55, 4.06, 36.69], [1.11, 10.28, 36.44], [0.76, 1.19, 36.48], [1.95, 7.48, 36.38], [3.16, 0.32, 35.48], [5.42, 6.57, 35.38], [0.05, 10.19, 34.82], [2.61, 3.92, 35.02], [2.13, 5.44, 34.15], [0.63, 11.71, 33.9], [1.53, 0.88, 34.59], [1.23, 7.09, 34.55], [1.03, 8.91, 33.92], [1.24, 2.81, 34.32]], "largest_force_eV_per_A": 0.078}, "notes_on_the_results": {"warnings": ["CdSiAs₂'s bare levels, and so the dipole, are those of its partly filled plane, and may be far from a real surface's. So may the line-up, where the crystals hardly bond.", "MgTe₂O₅'s bare levels, and so the dipole, are those of its partly filled plane, and may be far from a real surface's. So may the line-up, where the crystals hardly bond."]}, "run_times": ["structure search with the learned potential PET-MAD and D3 (208 atoms): 842 s on 16 vCPUs (AMD EPYC).", "r²SCAN+rVV10 potentials and edges of a bulk crystal in our DFT code, 2 runs (8 to 32 atoms): 8 to 9 s each on 16 vCPUs (AMD EPYC, Intel Xeon).", "HSE06 band edges of a bulk crystal in our DFT code (8 atoms): 12 s on 16 vCPUs (AMD EPYC).", "HSE06 band edges of a bulk crystal in our DFT code (32 atoms): 12 s on 60 vCPUs (AMD EPYC).", "r²SCAN+rVV10 relaxation of a slab in our DFT code, 3 runs (80 to 208 atoms): 147 to 1,528 s each on 16 vCPUs (AMD EPYC, Intel Xeon).", "r²SCAN+rVV10 single point of a slab in our DFT code, 3 runs (80 to 208 atoms): 88 to 514 s each on 16 vCPUs (Intel Xeon)."]}